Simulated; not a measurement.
{"reaction": "MoH2(EtCp)2 + SiH2Cl2 → MoH(EtCp)2Cl + SiH3Cl", "what": "Exchange of ligands in the gas: H on Mo changes places with Cl on the Si of SiH2Cl2.", "abbreviations": {"EtCp": "ethylcyclopentadienyl, C7H9"}, "about": "One reaction of two uncharged molecules in the gas. The first is a precursor for atomic layer or chemical vapour deposition, a fragment of one or the product of its earlier exchanges, and the other a co-reactant, etchant, by-product or radical that it may meet. Such reactions run where doses overlap, and are only analogues of those on a surface. The reaction was listed by rule, so the same pair may react faster in another way, and its molecules may never have been made. Each is taken as a monomer, though some, such as BH3 and many of Al's, dimerise. Formulas show which atoms are joined, and no multiple bonds.", "method": {"program": "PySCF 2.15.1, in Gaussian basis sets with density fitting. Elements beyond Kr have scalar-relativistic core potentials, and lighter ones no relativity.", "search": "The learned potential OrbMol-v2 searched each molecule's shapes, conformers and spins. It sought the path from random guesses with the bonds half made, and by drawing the free molecules together, and followed each saddle down on both sides. Isomers of one complex are taken to interconvert freely.", "structures": "The lowest few forms of each molecule and the lowest path's saddles were relaxed in ωB97X-D3(BJ), in def2-TZVP with def2-SVP on C and H. So were that path's intermediates, and the reactants' complex and the deepest one where the potential binds them by over 34 kJ/mol, in one whole spin. That functional also gave the harmonic vibrations (by finite differences), the dipoles, the Mayer bond orders and the Hirshfeld charges, whose free atoms are spherical, spin-restricted Hartree–Fock ones.", "energies": "Single points on those structures in def2-TZVPD, with no counterpoise correction. ωB97M-V is the main method, and each molecule has the spin that is lowest in it. Open shells are unrestricted, and so is a singlet saddle, pair's complex or molecule with a partly filled d shell, where ωB97X-D3(BJ) finds that lower. Those states were tested for stability only in that functional, from which the others start. The d⁰ molecules of Cr, Ru and Os were tested too, unless a doubt says otherwise, but are taken as open shells only where all four functionals prefer that by 8 kJ/mol or more, since exact exchange favours it. Other singlet molecules are restricted and untested. r²SCAN has no exact exchange, and usually puts barriers too low. Spin–orbit coupling is left out, but for the levels of free O, OH and halogen atoms, which are from separate first-order PBE0 runs in our DFT code.", "thermal_terms": "Ideal gases at 1 bar, of rigid rotors with unscaled harmonic vibrations, each in one conformer. The entropy of modes under about 100 cm⁻¹ is damped by Grimme's formula. All the methods share these terms.", "rates": "Transition-state theory from the free reactants over each saddle, with Eckart's tunnelling. That is in series with their meeting, as hard spheres 5 Å across, and with the products' parting, by detailed balance with such a meeting (or for a single product, with its falling apart at kT/h). They're forward rates, in the limit of high pressure, with any complex in a steady state. An error of 10 kJ/mol changes one eightfold at 300 °C. The shared entropies' error can be tenfold too, and isn't in the spread."}, "known_errors": ["Against measurements on small molecules, ωB97M-V missed three of our five marks. Its reaction enthalpies are off by 7 kJ/mol on average (8%) in 27 cases with no transition metal, which passed, and by 20 (24%) in 14 with one, which missed. Its 16 rates of abstraction are off threefold on average, which passed. Its 12 other rates are off twentyfold, and their changes between like cases by 106%, which missed. The worst are its only two of transition metals: Ti(NMe2)4 with NH3 is ten million times too slow, for no known reason, and Fe(CO)4 with H2, which changes spin, 20,000 times too fast. Its 20 activation energies are off by 7 kJ/mol (42%), which missed. In that order CCSD(T), which lacks that Ti case, is off by 6%, 16%, elevenfold, eightfold and 21%. Four more cases have no calculated rate. Nearly all the rates are of silanes and germanes, and none is of Mo, W, Ru, Rh or Ir, nor of an exchange between centres, a silylation, an addition to an oxo or a transfer of O.", "In 47 random cases with a rate, most of them small, a separate search from other random starts gave one over ten times higher in 1 (2%), by 300,000 times, and over ten times lower in 2.", "DFT refines only the potential's lowest saddle for a stage, unless that fails. "], "molecules": {"MoH2(EtCp)2": {"spin": "singlet", "reacting_bonds": ["Mo–H 1.67 Å, order 0.84"], "charges_e": ["Mo +0.35"], "dipole_D": 0.99, "symmetry_number": 1}, "SiH2Cl2": {"spin": "singlet", "reacting_bonds": ["Si–Cl 2.04 Å, order 1.18"], "charges_e": ["Si +0.35"], "dipole_D": 1.23, "symmetry_number": 2}, "MoH(EtCp)2Cl": {"spin": "singlet", "reacting_bonds": ["Mo–Cl 2.46 Å, order 0.81"], "charges_e": ["Mo +0.43"], "dipole_D": 4.72, "symmetry_number": 1}, "SiH3Cl": {"spin": "singlet", "reacting_bonds": ["Si–H 1.48 Å, order 0.95"], "charges_e": ["Si +0.34"], "dipole_D": 1.34, "symmetry_number": 3}}, "reaction_enthalpy_at_298_K_kJ_mol": {"ωB97M-V": 28.5, "PW6B95-D3(BJ)": 22.2, "PBE0-D3(BJ)": 29.1, "r²SCAN-D4": 28.2, "range": "6.9 kJ/mol, 26% of their mean size", "signs": "agree"}, "of_which_zero_point_kJ_mol": 0.8, "reaction_entropy_at_298_K_J_mol_K": -9.4, "ωB97M-V_reaction_free_energy_at_1_bar_kJ_mol": {"100 °C": 32.1, "200 °C": 33.2, "300 °C": 34.4, "400 °C": 35.6}, "paths": [{"whole_spin": "singlet", "tries": 200, "path": "The lowest found. A lower one may exist.", "stages": [{"saddle_between": "the reactants' complex and the products' complex, by descents on the potential, whose saddle is like this one", "imaginary_mode_cm-1": "234i", "enthalpy_over_the_free_reactants_at_298_K_kJ_mol": {"ωB97M-V": 115.8, "PW6B95-D3(BJ)": 103.2, "PBE0-D3(BJ)": 110.3, "r²SCAN-D4": 114.1, "range": "12.6 kJ/mol, 11% of their mean size", "signs": "agree"}, "of_which_zero_point_kJ_mol": 3.5, "entropy_at_298_K_J_mol_K": -186.6, "parting": ["Mo–H 2.28 Å, order 0.17", "Si–Cl 2.42 Å, order 0.56"], "forming": ["Mo–Cl 3.12 Å, order 0.30", "Si–H 1.49 Å, order 0.77"], "charge_on_the_first_reactants_atoms_e": 0.53, "structure_Å": "Mo 0.00 0.00 0.00; C -3.59 1.68 0.94; H -4.59 1.69 1.40; H -3.44 2.67 0.47; H -2.85 1.59 1.75; C -3.47 0.55 -0.07; H -4.25 0.66 -0.85; H -3.66 -0.42 0.41; C -2.16 0.48 -0.80; C -1.60 -0.70 -1.40; H -2.05 -1.69 -1.36; C -0.44 -0.32 -2.15; H 0.15 -0.97 -2.79; C -0.22 1.08 -1.96; H 0.58 1.70 -2.38; C -1.28 1.54 -1.12; H -1.35 2.56 -0.73; C -0.24 -0.64 4.01; H -0.73 -0.98 4.93; H -0.84 0.18 3.60; H 0.74 -0.23 4.30; C -0.10 -1.79 3.02; H 0.47 -2.62 3.49; H -1.09 -2.20 2.77; C 0.61 -1.45 1.74; C 1.63 -0.48 1.55; H 1.92 0.29 2.27; C 2.17 -0.58 0.23; H 2.97 0.03 -0.18; C 1.45 -1.63 -0.42; H 1.64 -2.01 -1.42; C 0.46 -2.13 0.50; H -0.23 -2.96 0.32; H -1.17 -0.16 1.15; H -0.39 1.56 1.62; Cl -1.38 2.93 3.73; Si 0.08 2.89 2.10; H 1.27 2.92 2.97; H -0.43 4.09 1.41; Cl 1.62 2.65 0.25"}], "lowest_complexes_found": [{"what": "the products' complex", "enthalpy_over_the_free_reactants_at_298_K_kJ_mol": {"ωB97M-V": 1.2, "PW6B95-D3(BJ)": -5.3, "PBE0-D3(BJ)": 1.5, "r²SCAN-D4": 5.8, "range": "11.1 kJ/mol, of values near zero", "signs": "differ"}, "entropy_at_298_K_J_mol_K": -160.9, "parting": ["Mo–H 3.72 Å, order 0.00", "Si–Cl 2.96 Å, order 0.17"], "forming": ["Mo–Cl 2.47 Å, order 0.73", "Si–H 1.47 Å, order 0.93"], "charge_on_the_first_reactants_atoms_e": 0.35}]}], "rates": {"°C": [100, 200, 300, 400], "log10_rate_constant_cm3_per_molecule_and_s": {"ωB97M-V": [-32.5, -28.9, -26.6, -25.0], "PW6B95-D3(BJ)": [-30.7, -27.6, -25.5, -24.0], "PBE0-D3(BJ)": [-31.7, -28.3, -26.1, -24.6], "r²SCAN-D4": [-32.2, -28.8, -26.5, -24.9], "range": [1.8, 1.3, 1.1, 1.0]}, "ωB97M-V_log10_chance_per_collision": [-22.9, -19.4, -17.1, -15.5], "ωB97M-V_limited_at_300_°C_by": "a saddle", "ωB97M-V_tunnelling_factor_at_the_highest_saddle": [1.0, 1.0, 1.0, 1.0]}, "run_times": ["search over shapes, conformers and spins, with the learned potential OrbMol-v2, 2 runs (35 atoms): 283 to 293 s each on 16 vCPUs (Intel Xeon).", "ωB97X-D3(BJ) relaxations and vibrations, and single points in four functionals, in PySCF, 2 runs (35 atoms): 4,807 to 11,143 s each on 16 vCPUs (AMD EPYC).", "search over shapes, conformers and spins, with the learned potential OrbMol-v2, 2 runs (5 atoms): 12 to 13 s each on 4 vCPUs (AMD EPYC, Intel Xeon).", "ωB97X-D3(BJ) relaxations and vibrations, and single points in four functionals, in PySCF, 2 runs (5 atoms): 37 to 66 s each on 4 vCPUs (AMD EPYC).", "search for a reaction's path, with the learned potential OrbMol-v2, 2 runs (40 atoms): 3,296 to 3,488 s each on 16 vCPUs (AMD EPYC).", "ωB97X-D3(BJ) saddle search and vibrations, and single points in four functionals, in PySCF (40 atoms): 12,623 s on 32 vCPUs (AMD EPYC).", "ωB97X-D3(BJ) relaxation of a complex, its vibrations, and single points in four functionals, in PySCF (40 atoms): 13,966 s on 32 vCPUs (AMD EPYC)."]}